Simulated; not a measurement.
{"material": "R-3 MgPdF₆(01-12) on P2₁/c TaON(100)", "family": "junctions of semiconductors and insulators", "design": {"substrate": "TaON", "film": "MgPdF6", "fit": 1}, "method": "One abrupt interface between two stoichiometric slabs in vacuum, at 0 K, with the film strained to the substrate. Indices are on the axes of each space group's standard setting. Each crystal was relaxed beforehand in r²SCAN+rVV10 in VASP. The learned potential PET-MAD ranked its faces and endings, and with D3 chose the arrangement, and but for magnetic metals and some other magnets set the film's thinning and inner displacements and each slab's far face, which DFT holds as they are. r²SCAN+rVV10 in our DFT code (PAW, 480 eV, dipole correction) relaxed up to 6 Å on each side of the interface, and the same atoms of each slab alone, for up to three pairs of endings. The values are those of the pair with the highest work of separation less the cost of its two cuts, which is the potential's less what the bare slabs gain in DFT. Band edges are those of the unstrained bulk crystals in HSE06, plus any spin–orbit shift from r²SCAN in VASP, lined up by the atoms' potentials in each slab's middle, and followed to the interface along any field there.", "check_against_measurements": {"summary": "The valence offsets were compared with published measurements on 103 pairs, whatever face was measured, and the conduction offsets on 40, many of them derived from measured gaps. They were 0.91 and 0.93 eV off (root mean square). Half of the valence offsets were within 0.38 eV, but 19 missed by over 1 eV, and the worst by 3.9 eV. Sorted afterwards, those with a face that is said to be made neutral by a partly filled plane, or with a warning of a field, did no better than predicting no change, and those with a gap of over 6 eV were about 1.2 eV off. The work and the dipole are unchecked. About a fifth of the library was added after this comparison: most of its magnets, ordered alloys and semimetals, every crystal of over 24 atoms, and those with Pr, Nd or a noble gas.", "properties": {"valence offset": {"bar": "missed, with a mean error in a change of 0.92 eV, against a bar of 0.35 and 1.76 for predicting no change", "least_change_taken_as_resolved": "0.95 eV"}, "conduction offset": {"bar": "missed, with a mean error in a change of 0.70 eV, against a bar of 0.35 and 1.42 for predicting no change", "least_change_taken_as_resolved": "0.95 eV"}}}, "known_limit": "Our DFT code often warns that a k-mesh, which is shifted off Γ, lacks the crystal's symmetry. For 107 bulk crystals with that warning, the HSE06 gaps were within 0.1 eV of VASP's. Its effect on the slabs is untested.", "warnings": ["Nothing tests how far the two crystals would react in time, or whether this interface could be grown. Other faces, endings or oxygen contents can give very different values."], "caution": "Some of these results are doubtful; see the notes after them.", "substrate": {"formula": "TaON", "space_group": "P2_1/c", "lattice_lengths_A": [4.957, 5.031, 5.174], "face": "(100)", "cells_in_the_ending": 1, "outer_planes_before_relaxing": "O₂, Ta₂ at 1.1 Å, N₂ at 1.9 Å, N₂ at 2.4 Å", "on_the_relaxed_bare_face": "each element's outermost atom lies at a depth of 0.0 Å for O, 1.1 Å for Ta and 1.7 Å for N", "hse06_gap_eV": 3.08, "r2scan_rvv10_gap_without_spin_orbit_coupling_eV": 2.31, "spin_orbit_coupling_included": true, "bare_ionisation_energy_eV": 7.83, "bare_electron_affinity_eV": 4.75}, "film": {"formula": "MgPdF6", "space_group": "R-3", "lattice_lengths_A": [4.859, 4.859, 13.521], "face": "(01-12)", "cells_in_the_ending": 1, "outer_planes_before_relaxing": "F, F₂ at 1.2 Å, MgPd at 1.8 Å, F₂ at 2.3 Å (the cut goes through a plane of F₂, and leaves it partly filled, with F)", "on_the_relaxed_bare_face": "each element's outermost atom lies at a depth of 0.0 Å for F, 1.7 Å for Pd and 1.9 Å for Mg", "note": "The lattice lengths are the unstrained crystal's, and the bare levels the strained film's.", "hse06_gap_eV": 4.24, "r2scan_rvv10_gap_without_spin_orbit_coupling_eV": 2.47, "spin_orbit_coupling_included": true, "bare_ionisation_energy_eV": 11.0, "bare_electron_affinity_eV": 6.76}, "fit": "1 cell of MgPdF₆(01-12) on 1 of TaON(100), with [2-1-10] along [010], in 26.0 Å² and 96 atoms; the film is strained by +3.5% and −2.5% in the plane and +0.3% along its normal", "values": {"valence_offset_eV": -2.46, "conduction_offset_eV": -1.3, "work_of_separation_J_per_m2": 1.1, "shortest_distance_across_A": 2.09, "interface_dipole_eV": 0.71, "alignment": "staggered (type II), with the lower conduction edge in MgPdF₆ and the higher valence edge in TaON"}, "standard_errors": {}, "definitions": {"valence_offset_eV": "The film's valence edge less the substrate's.", "conduction_offset_eV": "The film's conduction edge less the substrate's.", "work_of_separation_J_per_m2": "The energy to part the interface into two relaxed slabs, with the film still strained.", "shortest_distance_across_A": "The shortest distance between an atom of the substrate and one of the film.", "interface_dipole_eV": "How far joining raises the film's levels against the substrate's, from where a common vacuum level puts them."}, "search": ["the learned potential PET-MAD, with D3's dispersion, relaxed 32 placings, and has a work of separation of 1.27 J/m² for this one", "TaON ends, before relaxing and in one cell of its face, in O₂, Ta₂ at 1.1 Å, N₂ at 1.9 Å, N₂ at 2.4 Å", "MgPdF₆ ends, before relaxing and in one cell of its face, in F, F₂ at 1.2 Å, MgPd at 1.8 Å, F₂ at 2.3 Å (the cut goes through a plane of F₂, and leaves it partly filled, with F)"], "other_endings": [], "bonding": "shortest distance across 2.09 Å (F–Ta, the film's atom first); contacts within 1.17 times their covalent radii and 0.7 Å of both atoms' shortest: F–Ta 3.8 per nm² at 2.09 Å, Mg–O 3.8 per nm² at 2.10 Å", "structure": {"cell_A": [[5.031, 0.0, 0.0], [0.0, 5.174, 0.0], [0.0, 0.0, 56.0]], "symbols": "O O Ta Ta N N N N Ta Ta O O O O Ta Ta N N N N Ta Ta O O O O Ta Ta N N N N Ta Ta O O O O Ta Ta N N N N Ta Ta O O F F F Mg Pd F F F F F F Mg Pd F F F F F F Mg Pd F F F F F F Mg Pd F F F F F F Mg Pd F F F F F F Mg Pd F F F", "substrate_atoms": 48, "positions_from_the_learned_potential_A": [[1.17, 0.21, 7.48], [1.35, 2.8, 7.48], [0.36, 3.99, 8.63], [2.16, 1.4, 8.62], [3.77, 0.17, 9.22], [3.78, 2.76, 9.22], [1.29, 0.06, 9.97], [1.22, 2.64, 9.97], [4.75, 1.4, 10.58], [2.79, 3.99, 10.58], [4.15, 4.88, 11.71], [3.4, 2.29, 11.71], [0.86, 1.37, 12.36], [1.66, 3.96, 12.36], [0.22, 4.83, 13.47], [2.29, 2.24, 13.47], [3.74, 1.0, 14.2], [3.81, 3.58, 14.2], [1.29, 0.89, 14.76], [1.23, 3.47, 14.76], [4.81, 2.23, 15.49], [2.74, 4.81, 15.49], [4.17, 0.5, 16.61], [3.38, 3.08, 16.61], [0.86, 2.21, 17.23], [1.65, 4.8, 17.23], [0.22, 0.48, 18.35], [2.29, 3.06, 18.35], [3.74, 1.82, 19.09], [3.81, 4.41, 19.09], [1.29, 1.71, 19.65], [1.23, 4.3, 19.65], [4.81, 3.05, 20.38], [2.74, 0.46, 20.38], [4.17, 1.33, 21.48], [3.38, 3.92, 21.47], [0.88, 3.01, 22.1], [1.64, 0.42, 22.11], [0.26, 1.29, 23.26], [2.25, 3.88, 23.25], [3.74, 2.66, 23.88], [3.8, 0.06, 23.94], [1.3, 2.52, 24.55], [1.23, 5.09, 24.58], [4.71, 3.87, 25.23], [2.85, 1.3, 25.29], [4.04, 2.36, 26.29], [3.63, 4.92, 26.44], [3.25, 1.78, 48.52], [0.47, 2.56, 47.3], [4.84, 5.15, 47.3], [1.33, 4.14, 46.58], [3.92, 1.59, 46.79], [3.02, 3.21, 46.29], [2.34, 0.61, 46.31], [4.6, 1.38, 44.96], [0.61, 3.98, 44.81], [2.95, 4.71, 43.64], [2.23, 2.15, 43.62], [3.9, 1.19, 43.11], [1.37, 3.77, 43.06], [0.51, 0.21, 42.55], [4.81, 2.86, 42.54], [2.1, 3.56, 41.31], [3.17, 0.97, 41.25], [0.46, 1.68, 40.03], [4.76, 4.32, 40.01], [1.38, 3.35, 39.49], [3.9, 0.76, 39.49], [3.02, 2.38, 38.97], [2.29, 5.03, 38.96], [4.62, 0.55, 37.73], [0.66, 3.14, 37.67], [2.98, 3.84, 36.44], [2.25, 1.31, 36.43], [3.9, 0.34, 35.91], [1.38, 2.93, 35.91], [0.51, 4.55, 35.38], [4.81, 2.02, 35.38], [2.1, 2.72, 34.15], [3.17, 0.13, 34.09], [0.46, 0.84, 32.86], [4.76, 3.48, 32.85], [1.39, 2.51, 32.38], [3.88, 5.09, 32.32], [3.02, 1.55, 31.77], [2.31, 4.16, 31.77], [4.54, 4.84, 30.52], [0.7, 2.5, 30.49], [2.9, 3.01, 29.0], [2.11, 0.44, 29.28], [3.8, 4.68, 28.68], [1.26, 2.07, 28.75], [0.47, 3.73, 28.06], [4.65, 1.2, 28.48], [1.62, 1.44, 26.92]], "relaxed_positions_A": [[1.17, 0.21, 7.48], [1.35, 2.8, 7.48], [0.36, 3.99, 8.63], [2.16, 1.4, 8.62], [3.77, 0.17, 9.22], [3.78, 2.76, 9.22], [1.29, 0.06, 9.97], [1.22, 2.64, 9.97], [4.75, 1.4, 10.58], [2.79, 3.99, 10.58], [4.15, 4.88, 11.71], [3.4, 2.29, 11.71], [0.86, 1.37, 12.36], [1.66, 3.96, 12.36], [0.22, 4.83, 13.47], [2.29, 2.24, 13.47], [3.74, 1.0, 14.2], [3.81, 3.58, 14.2], [1.29, 0.89, 14.76], [1.23, 3.47, 14.76], [4.81, 2.23, 15.49], [2.74, 4.81, 15.49], [4.17, 0.5, 16.61], [3.38, 3.08, 16.61], [0.86, 2.21, 17.23], [1.65, 4.8, 17.23], [0.22, 0.48, 18.35], [2.29, 3.06, 18.35], [3.74, 1.82, 19.09], [3.81, 4.41, 19.09], [1.29, 1.71, 19.65], [1.23, 4.3, 19.65], [4.81, 3.05, 20.38], [2.74, 0.46, 20.38], [4.17, 1.32, 21.5], [3.37, 3.91, 21.49], [0.87, 3.02, 22.12], [1.64, 0.44, 22.13], [0.25, 1.3, 23.26], [2.25, 3.89, 23.24], [3.74, 2.65, 23.87], [3.79, 0.06, 23.94], [1.29, 2.55, 24.56], [1.23, 5.12, 24.6], [4.7, 3.89, 25.21], [2.84, 1.34, 25.27], [4.0, 2.39, 26.32], [3.65, 4.95, 26.46], [3.26, 1.78, 48.5], [0.48, 2.56, 47.28], [4.85, 5.15, 47.29], [1.34, 4.14, 46.56], [3.93, 1.58, 46.78], [3.04, 3.2, 46.27], [2.35, 0.6, 46.3], [4.62, 1.38, 44.95], [0.62, 3.98, 44.79], [2.96, 4.7, 43.63], [2.25, 2.14, 43.6], [3.91, 1.19, 43.1], [1.39, 3.76, 43.05], [0.52, 0.21, 42.53], [4.82, 2.86, 42.53], [2.12, 3.55, 41.3], [3.19, 0.97, 41.24], [0.48, 1.67, 40.01], [4.78, 4.31, 40.0], [1.39, 3.35, 39.48], [3.91, 0.76, 39.48], [3.04, 2.37, 38.95], [2.31, 5.02, 38.94], [4.63, 0.55, 37.71], [0.67, 3.13, 37.66], [2.99, 3.84, 36.43], [2.26, 1.31, 36.41], [3.91, 0.34, 35.89], [1.39, 2.93, 35.89], [0.52, 4.54, 35.37], [4.82, 2.02, 35.36], [2.12, 2.72, 34.13], [3.19, 0.13, 34.07], [0.48, 0.83, 32.85], [4.78, 3.47, 32.83], [1.4, 2.5, 32.34], [3.91, 5.09, 32.3], [3.05, 1.54, 31.78], [2.33, 4.16, 31.78], [4.54, 4.84, 30.52], [0.73, 2.5, 30.51], [2.92, 3.02, 29.01], [2.14, 0.45, 29.29], [3.79, 4.68, 28.54], [1.28, 2.07, 28.74], [0.5, 3.72, 28.09], [4.66, 1.21, 28.53], [1.59, 1.45, 26.94]], "largest_force_eV_per_A": 0.079}, "notes_on_the_results": {"warnings": ["MgPdF₆'s bare levels, and so the dipole, are those of its partly filled plane, and may be far from a real surface's. So may the line-up, where the crystals hardly bond."]}, "run_times": ["structure search with the learned potential PET-MAD and D3 (96 atoms): 263 s on 16 vCPUs (AMD EPYC).", "r²SCAN+rVV10 potentials and edges of a bulk crystal in our DFT code, 2 runs (8 to 12 atoms): 6 to 14 s each on 16 vCPUs (AMD EPYC, Intel Xeon).", "HSE06 band edges of a bulk crystal in our DFT code, 2 runs (8 to 12 atoms): 8 to 21 s each on 16 vCPUs (AMD EPYC, Intel Xeon).", "r²SCAN+rVV10 relaxation of a slab in our DFT code, 3 runs (48 to 96 atoms): 55 to 361 s each on 16 vCPUs (AMD EPYC, Intel Xeon).", "r²SCAN+rVV10 single point of a slab in our DFT code, 3 runs (48 to 96 atoms): 15 to 140 s each on 16 vCPUs (AMD EPYC, Intel Xeon)."]}